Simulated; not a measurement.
{"formula": "Cm2SiBr2", "space_group": "P-3m1", "property": "band gap", "method": {"name": "HSE06, without phonons or spin–orbit coupling", "program": "dft"}, "notes": ["HSE06 exaggerates a metal's splitting of the spins, and can make a half-metal of one that really has no such gap, or no moments.", "The calculation keeps the crystal's symmetry, so it could miss a gap that needs orbitals or charges to order, or atoms to pair.", "The remaining notes are on the crystal's structure and ground state.", "Nearly all the compounds of Cm from which the hull is built are copies of like elements' compounds, so a missing competing phase is likelier than usual.", "Without a U, r²SCAN+rVV10 can turn an insulating oxide or halide with moments into a metal."], "caution": "Some of these results are doubtful; see the notes after them.", "structure": {"cell": {"a": 4.177, "c": 9.891}, "sites": [["Cm", "2d", "1/3", "2/3", 0.1649], ["Si", "1a", 0, 0, 0], ["Br", "2d", "1/3", "2/3", 0.655]], "relaxed_in": "r²SCAN+rVV10", "starting_structure": "a guess, made by putting other elements into another crystal's structure, with its cell estimated from like compounds, by learned potentials and a fit to DFT's volumes"}, "values": {"band_gap_eV": 0.0, "gap_of_one_spin_eV": 1.02}, "ground_state": {"method": "r²SCAN+rVV10", "program": "dft", "energy_above_hull_meV_per_atom": 8, "band_gap_eV": 0.0, "band_gap_with_spin_orbit_eV": 0.0, "magnetic_order": "ferromagnetic", "kind_of_order_is_decided_in_this_method": false}, "notes_on_the_results": {"notes": ["The valence and conduction bands overlap, by at least 0.28 eV.", "It is a half-metal in HSE06: the minority spin has a gap of 1.02 eV, with the Fermi level about 0.4 eV above the gap's lower edge.", "In r²SCAN+rVV10 it is a half-metal too.", "The remaining notes are on the crystal's structure and ground state.", "The magnetic order is undecided, since the lowest states are too close to rank with confidence.", "The gap depends on the order: in r²SCAN+rVV10 and on the same k-points, another state, with opposed spins and no net moment, has a gap of 0.23 eV.", "r²SCAN+rVV10 can choose the wrong magnetic order in a metal."], "on_the_method": {"known_error": "In our tests HSE06 and r²SCAN disagreed on which magnets are half-metals, as on Co₂MnSi and Co₂FeSi, and we have no test of one spin's gap against measurement."}}, "run_times": {"this_property": ["HSE06 single point with band energies, 2 runs (5 atoms, 144 k-points, bands at 8 k-points, spin-polarised): 3.1 to 3.5 min each on 16 vCPUs (Intel Xeon).", "PBEsol+U single point, 3 runs (5 atoms, 36 k-points, spin-polarised): 3 to 6 s each on 4 vCPUs, summing to 15 s.", "PBEsol+U search for the lowest filling of the orbitals (5 atoms, 36 k-points, spin-polarised, light settings): 3 s on 4 vCPUs (AMD EPYC).", "Together these used 1.8 vCPU-hours."]}}